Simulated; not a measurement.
{"formula": "Sc5Sn2Sb", "space_group": "I4/mcm", "property": "plasma frequency and Fermi velocity", "method": {"name": "r²SCAN", "program": "The DFT code and BoltzTraP2 26.3.1", "known_error": "In our tests on 28 metals, its plasma frequencies missed the measured ones by 13% in the median and were mostly too high, most of all in the magnets Fe and FeSn, at 1.7 and 2.6 times the measured."}, "notes": ["BoltzTraP2 interpolated the bands from 148 irreducible k-points. The sums over the Fermi surface are at 300 K, without spin–orbit coupling. The plasma frequency is Drude's, unscreened. All electrons are taken to have one mean free path λ, which isn't calculated. Correlations that make electrons heavier are left out.", "These are the figures of the magnetic order that is given, and can change much with that order.", "The remaining notes are on the crystal's structure and ground state.", "r²SCAN can give a metal moments that are too large, or that the real one lacks, and can choose the wrong order."], "values": {"plasma_frequency_eV": 2.11, "rms_fermi_velocity_1e5_m_per_s": 2.23, "resistivity_times_mean_free_path_1e-16_ohm_m2": 27.1, "lowest_plasma_frequency_eV": 1.7, "highest_plasma_frequency_eV": 2.29, "resistivity_times_mean_free_path_along_best_axis_1e-16_ohm_m2": 24.1, "resistivity_times_mean_free_path_along_worst_axis_1e-16_ohm_m2": 36.2, "spin_polarisation_of_current_percent": 11}, "structure": {"cell": {"a": 7.593, "c": 13.009}, "sites": [["Sc", "4c", 0, 0, 0], ["Sc", "16l", 0.1574, 0.6574, 0.1525], ["Sn", "8h", 0.3565, 0.8565, 0], ["Sb", "4a", 0, 0, 0.25]], "relaxed_in": "r²SCAN", "starting_structure": "a guess, made by putting other elements into a known structure and scaling its cell"}, "ground_state": {"method": "r²SCAN", "program": "dft", "energy_above_hull_meV_per_atom": 92, "magnetic_order": "ferromagnetic"}, "notes_on_the_results": {"notes": ["The plasma frequency is 2.29 eV in the ab plane and 1.70 along c, with a root mean square of 2.11.", "The resistivity times λ is 24.1 × 10⁻¹⁶ Ω m² in the ab plane and 36.2 along c, with a harmonic mean of 27.1.", "The mean plasma frequency is 1.57 eV for the majority spin and 1.41 eV for the minority spin, which add in squares. In these sums the two spins have 0.65 and 0.16 states per eV and atom, with root-mean-square velocities of 1.85 and 3.38 × 10⁵ m/s. With one relaxation time, the current's spin polarisation is 11%, in favour of the majority spin."]}, "run_times": {"this_property": ["r²SCAN single point with band energies, 5 runs (16 atoms, 256 k-points, spin-polarised): from 30 s (bands at 27 k-points) to 2.0 min (bands at 320 k-points) on 16 vCPUs, summing to 7.1 min.", "BoltzTraP2, band interpolation and Boltzmann transport, 3 runs (16 atoms): from 5 s (20 bands, 27 irreducible k-points) to 7 s (19 bands, 148 irreducible k-points) on 4 vCPUs (AMD EPYC), summing to 17 s.", "Together these used 1.9 vCPU-hours."]}}